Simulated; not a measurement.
{"formula": "In4P6N12S", "space_group": "Cm", "property": "band gap", "method": {"name": "HSE06, without phonons or spin–orbit coupling, but for the values that name the coupling", "program": "dft", "known_error": "In our tests on 150 semiconductors to which it gave 1 to 4 eV, HSE06 missed the measured gap by 0.3 eV on average, and was up to about 1 eV too narrow in ionic ones."}, "notes": ["HSE06's band edges were sought on its k-mesh, at points where the ground state's bands lie at or near their edges, and where its own levels pointed to a narrower gap. So a place that symmetry doesn't fix is usually taken from those bands, and is only rough.", "Coordinates of k are in the reciprocal axes of the conventional cell."], "values": {"band_gap_eV": 1.52, "gap_type": "indirect", "valence_top_at": "near k = (0.44, 0.98, −0.18)", "conduction_bottom_at": "Γ", "least_direct_gap_eV": 1.73, "least_direct_gap_at": "zone-boundary point k = (0.5, 0.5, 0)", "band_gap_with_spin_orbit_eV": 1.52}, "structure": {"cell": {"a": 8.761, "b": 11.807, "c": 7.432, "beta": 126.12}, "sites": [["In", "2a", 0, 0, 0], ["In", "2a", 0.2302, 0, 0.534], ["In", "4b", 0.2799, 0.3238, 0.2581], ["P", "4b", 0.0848, 0.3749, 0.4992], ["P", "4b", 0.3357, 0.1283, -0.0034], ["P", "4b", 0.4539, 0.2558, 0.7496], ["N", "2a", 0.2679, 0, 0.9666], ["N", "2a", 0.5191, 0, 0.5138], ["N", "4b", 0.0229, 0.337, 0.249], ["N", "4b", 0.1683, 0.211, 0.9675], ["N", "4b", 0.3134, 0.3643, 0.6621], ["N", "4b", 0.379, 0.1533, 0.8181], ["N", "4b", 0.4609, 0.2173, 0.5388], ["S", "2a", 0.7154, 0, 0.0677]], "relaxed_in": "r²SCAN", "starting_structure": "a guess, made by putting other elements into another crystal's structure, and relaxing or resizing it with learned potentials"}, "ground_state": {"method": "r²SCAN", "program": "dft", "energy_above_hull_meV_per_atom": 79, "band_gap_eV": 0.99, "magnetic_order": "none"}, "notes_on_the_results": {"notes": ["Spin–orbit coupling doesn't change the gap in r²SCAN on this structure, and so is taken not to change HSE06's."]}, "run_times": {"this_property": ["HSE06 single point with band energies (23 atoms, 60 k-points, bands at 7 k-points): 83 s on 16 vCPUs (AMD EPYC).", "r²SCAN+SOC single point with band energies (23 atoms, 3×3×3 k-mesh, with a search for the band edges over many further k-points): 82 s on 16 vCPUs (AMD EPYC).", "Together these used 44 vCPU-minutes.", "Of these, the runs added for a study of the band edges with spin–orbit coupling (methods run: r²SCAN+SOC) used 22 vCPU-minutes.", "A calculation may also rest on runs that weren't added for it."]}}